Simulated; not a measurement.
{"series": "Diffusion of Mg along the Σ5 (310)[001] symmetric tilt boundary of metals", "what_changes": "the host", "about": "These values are gathered from the members' own records, and the series may have further members that aren't given here. A pair of members is compared in the methods that have both. The methods disagree on it if two put it in opposite orders, each by more than any stated margin, and it's otherwise too close to tell if one is within that margin. Signs are counted likewise. A percentage is null where the mean size is within the margin. Agreement between methods doesn't show that they're right.", "quantities": [{"quantity": "activation energy in the easiest direction, in eV", "methods_and_checks": ["r²SCAN forms and saddles in the DFT code, from a learned potential's search, with the other methods as single points on those structures, scaled to their own lattices. They're at 0 K, with one defect in a small periodic cell. Each activation energy counts from the lowest state in its own cell, so a boundary that binds the mover can have a higher one than the crystal and still carry more. H, B, C, N and O were made to travel only as interstitials. This sort missed its lab check, of activation energies in metals. Differences between guests in one metal were off by 0.41 eV, or 148% of their measured size. Differences between metals' self-diffusion were off by 0.50 eV, or 54% of their measured size. Most guests' measurements are of the triple product, which includes segregation, and were compared with the route's top over the guest in the perfect crystal. The median of three of our higher-energy boundaries stood for a polycrystal. Each was taken in its easiest direction, though a real polycrystal needs the harder ones too."], "members": [{"member": "Al (fcc)", "r²SCAN": 1.43, "PBEsol": 1.25, "RPBE": 1.22}, {"member": "Cu (fcc)", "note": "For Mg as an interstitial, or on a site beside an interstitial Cu atom, at the boundary: its highest hop along [001] moves 5 atoms at once, by 6.9 Å in all, in a cell only 9.1 Å wide, so its barrier may depend on that width.", "r²SCAN": 1.66, "PBEsol": 1.67, "RPBE": 1.44}, {"member": "Mo (bcc)", "note": "For Mg as an interstitial, or on a site beside an interstitial Mo atom, at the boundary: in its lowest form the two sides have sheared by 0.4 Å, which one defect couldn't do to a wide boundary, so its energy depends on the cell's coverage.", "r²SCAN": 2.76, "PBEsol": 2.64, "RPBE": 2.52}, {"member": "Rh (fcc)", "note": "For Mg as an interstitial, or on a site beside an interstitial Rh atom, at the boundary: in this narrow cell it can travel through its periodic image, by a closed row of displaced atoms or by leaving a part of itself behind, which is no lone defect's route. Such forms, and the hops whose proposed paths do so, were set aside. For Mg as an interstitial, or on a site beside an interstitial Rh atom, at the boundary: its highest hop along [001] moves 7 atoms at once, by 9.7 Å in all, in a cell only 9.7 Å wide, so its barrier may depend on that width.", "r²SCAN": 1.81, "PBEsol": 1.97, "RPBE": 1.71}, {"member": "W (bcc)", "r²SCAN": 3.59, "PBEsol": 3.36, "RPBE": 3.23}, {"member": "Ir (fcc)", "note": "For Mg as an interstitial, or on a site beside an interstitial Ir atom, at the boundary: its highest hop along [1-30] moves 5 atoms at once, by 9.2 Å in all, in a cell only 9.8 Å wide, so its barrier may depend on that width.", "r²SCAN": 2.79, "PBEsol": 2.83, "RPBE": 2.67}], "agreement": {"margin": 0.05, "all methods": {"on_each_member's_sign": {"agree": 6, "disagree": 0}, "on_each_pair's_order": {"agree": 14, "disagree": 0, "too_close_to_tell": 1}}, "PBEsol against r²SCAN": {"on_each_member's_sign": {"agree": 6, "disagree": 0}, "on_each_pair's_order": {"agree": 14, "disagree": 0, "too_close_to_tell": 1}, "mean_difference": -0.0533, "mean_absolute_difference_as_percent_of_the_mean_size": 5.3, "mean_absolute_difference_in_changes_between_members_as_percent_of_their_mean_size": 18.1}, "RPBE against r²SCAN": {"on_each_member's_sign": {"agree": 6, "disagree": 0}, "on_each_pair's_order": {"agree": 14, "disagree": 0, "too_close_to_tell": 1}, "mean_difference": -0.208, "mean_absolute_difference_as_percent_of_the_mean_size": 8.9, "mean_absolute_difference_in_changes_between_members_as_percent_of_their_mean_size": 11.0}}}, {"quantity": "segregation energy of the lowest state, in eV (negative where it's bound)", "methods_and_checks": ["r²SCAN forms and saddles in the DFT code, from a learned potential's search, with the other methods as single points on those structures, scaled to their own lattices. They're at 0 K, with one defect in a small periodic cell. Each activation energy counts from the lowest state in its own cell, so a boundary that binds the mover can have a higher one than the crystal and still carry more. H, B, C, N and O were made to travel only as interstitials. This sort missed its lab check, of activation energies in metals. Differences between guests in one metal were off by 0.41 eV, or 148% of their measured size. Differences between metals' self-diffusion were off by 0.50 eV, or 54% of their measured size. Most guests' measurements are of the triple product, which includes segregation, and were compared with the route's top over the guest in the perfect crystal. The median of three of our higher-energy boundaries stood for a polycrystal. Each was taken in its easiest direction, though a real polycrystal needs the harder ones too."], "members": [{"member": "Al (fcc)", "r²SCAN": -0.6, "PBEsol": -0.49, "RPBE": -0.49}, {"member": "Cu (fcc)", "note": "For Mg as an interstitial, or on a site beside an interstitial Cu atom, at the boundary: its highest hop along [001] moves 5 atoms at once, by 6.9 Å in all, in a cell only 9.1 Å wide, so its barrier may depend on that width.", "r²SCAN": -0.93, "PBEsol": -0.96, "RPBE": -0.79}, {"member": "Mo (bcc)", "note": "For Mg as an interstitial, or on a site beside an interstitial Mo atom, at the boundary: in its lowest form the two sides have sheared by 0.4 Å, which one defect couldn't do to a wide boundary, so its energy depends on the cell's coverage.", "r²SCAN": -0.23, "PBEsol": -0.19, "RPBE": -0.22}, {"member": "Rh (fcc)", "note": "For Mg as an interstitial, or on a site beside an interstitial Rh atom, at the boundary: in this narrow cell it can travel through its periodic image, by a closed row of displaced atoms or by leaving a part of itself behind, which is no lone defect's route. Such forms, and the hops whose proposed paths do so, were set aside. For Mg as an interstitial, or on a site beside an interstitial Rh atom, at the boundary: its highest hop along [001] moves 7 atoms at once, by 9.7 Å in all, in a cell only 9.7 Å wide, so its barrier may depend on that width.", "r²SCAN": -0.48, "PBEsol": -0.58, "RPBE": -0.5}, {"member": "W (bcc)", "r²SCAN": -0.28, "PBEsol": -0.23, "RPBE": -0.22}, {"member": "Ir (fcc)", "note": "For Mg as an interstitial, or on a site beside an interstitial Ir atom, at the boundary: its highest hop along [1-30] moves 5 atoms at once, by 9.2 Å in all, in a cell only 9.8 Å wide, so its barrier may depend on that width.", "r²SCAN": -0.62, "PBEsol": -0.71, "RPBE": -0.66}], "agreement": {"margin": 0.05, "all methods": {"on_each_member's_sign": {"agree": 6, "disagree": 0}, "on_each_pair's_order": {"agree": 12, "disagree": 1, "too_close_to_tell": 2}}, "PBEsol against r²SCAN": {"on_each_member's_sign": {"agree": 6, "disagree": 0}, "on_each_pair's_order": {"agree": 12, "disagree": 1, "too_close_to_tell": 2}, "mean_difference": -0.00333, "mean_absolute_difference_as_percent_of_the_mean_size": 13.4, "mean_absolute_difference_in_changes_between_members_as_percent_of_their_mean_size": 33.2}, "RPBE against r²SCAN": {"on_each_member's_sign": {"agree": 6, "disagree": 0}, "on_each_pair's_order": {"agree": 12, "disagree": 0, "too_close_to_tell": 3}, "mean_difference": 0.0433, "mean_absolute_difference_as_percent_of_the_mean_size": 12.1, "mean_absolute_difference_in_changes_between_members_as_percent_of_their_mean_size": 28.9}}}, {"quantity": "activation energy in the easiest direction less the perfect crystal's, in eV", "methods_and_checks": ["r²SCAN forms and saddles in the DFT code, from a learned potential's search, with the other methods as single points on those structures, scaled to their own lattices. They're at 0 K, with one defect in a small periodic cell. Each activation energy counts from the lowest state in its own cell, so a boundary that binds the mover can have a higher one than the crystal and still carry more. H, B, C, N and O were made to travel only as interstitials. This sort missed its lab check, of activation energies in metals. Differences between guests in one metal were off by 0.41 eV, or 148% of their measured size. Differences between metals' self-diffusion were off by 0.50 eV, or 54% of their measured size. Most guests' measurements are of the triple product, which includes segregation, and were compared with the route's top over the guest in the perfect crystal. The median of three of our higher-energy boundaries stood for a polycrystal. Each was taken in its easiest direction, though a real polycrystal needs the harder ones too."], "members": [{"member": "Al (fcc)", "r²SCAN": -0.02, "PBEsol": -0.08, "RPBE": 0.04}, {"member": "Cu (fcc)", "note": "For Mg as an interstitial, or on a site beside an interstitial Cu atom, at the boundary: its highest hop along [001] moves 5 atoms at once, by 6.9 Å in all, in a cell only 9.1 Å wide, so its barrier may depend on that width.", "r²SCAN": -0.12, "PBEsol": -0.2, "RPBE": -0.11}, {"member": "Mo (bcc)", "note": "For Mg as an interstitial, or on a site beside an interstitial Mo atom, at the boundary: in its lowest form the two sides have sheared by 0.4 Å, which one defect couldn't do to a wide boundary, so its energy depends on the cell's coverage.", "r²SCAN": -1.55, "PBEsol": -1.51, "RPBE": -1.34}, {"member": "Rh (fcc)", "note": "For Mg as an interstitial, or on a site beside an interstitial Rh atom, at the boundary: in this narrow cell it can travel through its periodic image, by a closed row of displaced atoms or by leaving a part of itself behind, which is no lone defect's route. Such forms, and the hops whose proposed paths do so, were set aside. For Mg as an interstitial, or on a site beside an interstitial Rh atom, at the boundary: its highest hop along [001] moves 7 atoms at once, by 9.7 Å in all, in a cell only 9.7 Å wide, so its barrier may depend on that width.", "r²SCAN": -1.78, "PBEsol": -1.95, "RPBE": -1.61}, {"member": "W (bcc)", "r²SCAN": -1.73, "PBEsol": -1.67, "RPBE": -1.5}, {"member": "Ir (fcc)", "note": "For Mg as an interstitial, or on a site beside an interstitial Ir atom, at the boundary: its highest hop along [1-30] moves 5 atoms at once, by 9.2 Å in all, in a cell only 9.8 Å wide, so its barrier may depend on that width.", "r²SCAN": -1.47, "PBEsol": -1.76, "RPBE": -1.3}], "agreement": {"margin": 0.05, "all methods": {"on_each_member's_sign": {"agree": 5, "disagree": 0, "too_close_to_tell": 1}, "on_each_pair's_order": {"agree": 12, "disagree": 2, "too_close_to_tell": 1}}, "PBEsol against r²SCAN": {"on_each_member's_sign": {"agree": 5, "disagree": 0, "too_close_to_tell": 1}, "on_each_pair's_order": {"agree": 12, "disagree": 2, "too_close_to_tell": 1}, "mean_difference": -0.0833, "mean_absolute_difference_as_percent_of_the_mean_size": 10.5, "mean_absolute_difference_in_changes_between_members_as_percent_of_their_mean_size": 17.5}, "RPBE against r²SCAN": {"on_each_member's_sign": {"agree": 5, "disagree": 0, "too_close_to_tell": 1}, "on_each_pair's_order": {"agree": 13, "disagree": 0, "too_close_to_tell": 2}, "mean_difference": 0.142, "mean_absolute_difference_as_percent_of_the_mean_size": 12.7, "mean_absolute_difference_in_changes_between_members_as_percent_of_their_mean_size": 11.3}}}, {"quantity": "activation energy of that mover's dilute flux in the easiest direction less the perfect crystal's, in eV (with the segregation energy counted)", "methods_and_checks": ["r²SCAN forms and saddles in the DFT code, from a learned potential's search, with the other methods as single points on those structures, scaled to their own lattices. They're at 0 K, with one defect in a small periodic cell. Each activation energy counts from the lowest state in its own cell, so a boundary that binds the mover can have a higher one than the crystal and still carry more. H, B, C, N and O were made to travel only as interstitials. This sort missed its lab check, of activation energies in metals. Differences between guests in one metal were off by 0.41 eV, or 148% of their measured size. Differences between metals' self-diffusion were off by 0.50 eV, or 54% of their measured size. Most guests' measurements are of the triple product, which includes segregation, and were compared with the route's top over the guest in the perfect crystal. The median of three of our higher-energy boundaries stood for a polycrystal. Each was taken in its easiest direction, though a real polycrystal needs the harder ones too."], "members": [{"member": "Al (fcc)", "r²SCAN": -0.62, "PBEsol": -0.56, "RPBE": -0.45}, {"member": "Cu (fcc)", "note": "For Mg as an interstitial, or on a site beside an interstitial Cu atom, at the boundary: its highest hop along [001] moves 5 atoms at once, by 6.9 Å in all, in a cell only 9.1 Å wide, so its barrier may depend on that width.", "r²SCAN": -1.05, "PBEsol": -1.16, "RPBE": -0.9}, {"member": "Mo (bcc)", "note": "For Mg as an interstitial, or on a site beside an interstitial Mo atom, at the boundary: in its lowest form the two sides have sheared by 0.4 Å, which one defect couldn't do to a wide boundary, so its energy depends on the cell's coverage.", "r²SCAN": -1.79, "PBEsol": -1.7, "RPBE": -1.56}, {"member": "Rh (fcc)", "note": "For Mg as an interstitial, or on a site beside an interstitial Rh atom, at the boundary: in this narrow cell it can travel through its periodic image, by a closed row of displaced atoms or by leaving a part of itself behind, which is no lone defect's route. Such forms, and the hops whose proposed paths do so, were set aside. For Mg as an interstitial, or on a site beside an interstitial Rh atom, at the boundary: its highest hop along [001] moves 7 atoms at once, by 9.7 Å in all, in a cell only 9.7 Å wide, so its barrier may depend on that width.", "r²SCAN": -2.26, "PBEsol": -2.53, "RPBE": -2.1}, {"member": "W (bcc)", "r²SCAN": -2.02, "PBEsol": -1.9, "RPBE": -1.73}, {"member": "Ir (fcc)", "note": "For Mg as an interstitial, or on a site beside an interstitial Ir atom, at the boundary: its highest hop along [1-30] moves 5 atoms at once, by 9.2 Å in all, in a cell only 9.8 Å wide, so its barrier may depend on that width.", "r²SCAN": -2.08, "PBEsol": -2.47, "RPBE": -1.96}], "agreement": {"margin": 0.05, "all methods": {"on_each_member's_sign": {"agree": 6, "disagree": 0}, "on_each_pair's_order": {"agree": 15, "disagree": 0}}, "PBEsol against r²SCAN": {"on_each_member's_sign": {"agree": 6, "disagree": 0}, "on_each_pair's_order": {"agree": 15, "disagree": 0}, "mean_difference": -0.0833, "mean_absolute_difference_as_percent_of_the_mean_size": 10.6, "mean_absolute_difference_in_changes_between_members_as_percent_of_their_mean_size": 33.0}, "RPBE against r²SCAN": {"on_each_member's_sign": {"agree": 6, "disagree": 0}, "on_each_pair's_order": {"agree": 15, "disagree": 0}, "mean_difference": 0.187, "mean_absolute_difference_as_percent_of_the_mean_size": 11.4, "mean_absolute_difference_in_changes_between_members_as_percent_of_their_mean_size": 9.5}}}]}